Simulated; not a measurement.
{"step": "OC(O)CHC(O)O* + O* → OC(O)CC(O)O* + OH*", "face": "Pt(111)", "method": "r²SCAN+rVV10 single points in two plane-wave PAW programs, our DFT code and VASP 6.6.1 (at 600 eV, mostly on its GW or hard potentials, with real-space projectors and from a rough start in RPBE), on a saddle and the minima on its two sides, as rev-vdW-DF2 made them from a learned potential's path. They share the slab of 76 atoms, the k-mesh and the smearing. Both values are without spin, so that they can be compared. rev-vdW-DF2 found no moment at the saddle, though r²SCAN may have a lower, magnetic state. The minima needn't be the lowest states of the reactants and products, and a star marks what is adsorbed. This tests the programs, and says nothing of the functional's own error.", "bonded": {"before": "O to 1 Pt (×3); C to 1 Pt; O to 3 Pt", "top": "O to 1 Pt (×3); C to 1 Pt; O to 2 Pt", "after": "O to 1 Pt (×2); C to 2 Pt; O to 2 Pt"}, "top_above_the_minimum_before_it_eV": {"our DFT code": 1.084, "VASP": 1.077, "difference": "0.007 eV, 0.6% of their mean size"}, "top_above_the_minimum_after_it_eV": {"our DFT code": 1.404, "VASP": 1.406, "difference": "0.002 eV, 0.1% of their mean size"}, "run_times": ["r²SCAN+rVV10 single point on a slab in our DFT code, with a search for lower electronic states, 3 runs (85 atoms): 313 to 765 s each on 16 vCPUs (AMD EPYC, Intel Xeon)."]}